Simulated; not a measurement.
{"material": "R-3m AgInO₂(01-12) on P6₃mc CdS(10-10)", "family": "junctions of semiconductors and insulators", "design": {"substrate": "CdS", "film": "AgInO2", "fit": 1}, "method": "One abrupt interface between two stoichiometric slabs in vacuum, at 0 K, with the film strained to the substrate. Indices are on the axes of each space group's standard setting. Each crystal was relaxed beforehand in r²SCAN+rVV10 in VASP. The learned potential PET-MAD ranked its faces and endings, and with D3 chose the arrangement, and but for magnetic metals and some other magnets set the film's thinning and inner displacements and each slab's far face, which DFT holds as they are. r²SCAN+rVV10 in our DFT code (PAW, 480 eV, dipole correction) relaxed up to 6 Å on each side of the interface, and the same atoms of each slab alone, for up to three pairs of endings. The values are those of the pair with the highest work of separation less the cost of its two cuts, which is the potential's less what the bare slabs gain in DFT. Band edges are those of the unstrained bulk crystals in HSE06, plus any spin–orbit shift from r²SCAN in VASP, lined up by the atoms' potentials in each slab's middle, and followed to the interface along any field there.", "check_against_measurements": {"summary": "The valence offsets were compared with published measurements on 103 pairs, whatever face was measured, and the conduction offsets on 40, many of them derived from measured gaps. They were 0.91 and 0.93 eV off (root mean square). Half of the valence offsets were within 0.38 eV, but 19 missed by over 1 eV, and the worst by 3.9 eV. Sorted afterwards, those with a face that is said to be made neutral by a partly filled plane, or with a warning of a field, did no better than predicting no change, and those with a gap of over 6 eV were about 1.2 eV off. The work and the dipole are unchecked. About a fifth of the library was added after this comparison: most of its magnets, ordered alloys and semimetals, every crystal of over 24 atoms, and those with Pr, Nd or a noble gas.", "properties": {"valence offset": {"bar": "missed, with a mean error in a change of 0.92 eV, against a bar of 0.35 and 1.76 for predicting no change", "least_change_taken_as_resolved": "0.95 eV"}, "conduction offset": {"bar": "missed, with a mean error in a change of 0.70 eV, against a bar of 0.35 and 1.42 for predicting no change", "least_change_taken_as_resolved": "0.95 eV"}}}, "known_limit": "Our DFT code often warns that a k-mesh, which is shifted off Γ, lacks the crystal's symmetry. For 107 bulk crystals with that warning, the HSE06 gaps were within 0.1 eV of VASP's. Its effect on the slabs is untested.", "warnings": ["Nothing tests how far the two crystals would react in time, or whether this interface could be grown. Other faces, endings or oxygen contents can give very different values."], "substrate": {"formula": "CdS", "space_group": "P6_3mc", "lattice_lengths_A": [4.149, 4.149, 6.761], "face": "(10-10)", "cells_in_the_ending": 1, "outer_planes_before_relaxing": "CdS, CdS at 1.2 Å", "on_the_relaxed_bare_face": "each element's outermost atom lies at a depth of 0.0 Å for S and 0.8 Å for Cd", "hse06_gap_eV": 2.19, "r2scan_rvv10_gap_without_spin_orbit_coupling_eV": 1.59, "spin_orbit_coupling_included": true, "bare_ionisation_energy_eV": 6.74, "bare_electron_affinity_eV": 4.55}, "film": {"formula": "AgInO2", "space_group": "R-3m", "lattice_lengths_A": [3.275, 3.275, 18.912], "face": "(01-12)", "cells_in_the_ending": 1, "outer_planes_before_relaxing": "O, AgIn at 0.6 Å, O at 1.2 Å, O at 2.7 Å", "on_the_relaxed_bare_face": "each element's outermost atom lies at a depth of 0.0 Å for O, 0.6 Å for In and 0.7 Å for Ag", "note": "The lattice lengths are the unstrained crystal's, and the bare levels the strained film's.", "hse06_gap_eV": 1.62, "r2scan_rvv10_gap_without_spin_orbit_coupling_eV": 0.7, "spin_orbit_coupling_included": true, "bare_ionisation_energy_eV": 6.31, "bare_electron_affinity_eV": 4.7}, "fit": "4 cells of AgInO₂(01-12) on 3 of CdS(10-10), with [01-1-1] along [0001], in 84.2 Å² and 216 atoms; the film is strained by +2.7% and −5.0% in the plane and +0.6% along its normal", "values": {"valence_offset_eV": -0.16, "conduction_offset_eV": -0.74, "work_of_separation_J_per_m2": 0.99, "shortest_distance_across_A": 2.3, "interface_dipole_eV": -0.59, "alignment": "staggered (type II), with the lower conduction edge in AgInO₂ and the higher valence edge in CdS"}, "standard_errors": {}, "definitions": {"valence_offset_eV": "The film's valence edge less the substrate's.", "conduction_offset_eV": "The film's conduction edge less the substrate's.", "work_of_separation_J_per_m2": "The energy to part the interface into two relaxed slabs, with the film still strained.", "shortest_distance_across_A": "The shortest distance between an atom of the substrate and one of the film.", "interface_dipole_eV": "How far joining raises the film's levels against the substrate's, from where a common vacuum level puts them."}, "search": ["the learned potential PET-MAD, with D3's dispersion, relaxed 32 placings, and has a work of separation of 0.96 J/m² for this one", "CdS ends, before relaxing and in one cell of its face, in CdS, CdS at 1.2 Å", "AgInO₂ ends, before relaxing and in one cell of its face, in O, AgIn at 0.6 Å, O at 1.2 Å, O at 2.7 Å"], "other_endings": [], "bonding": "shortest distance across 2.30 Å (O–Cd, the film's atom first); contacts within 1.17 times their covalent radii and 0.7 Å of both atoms' shortest: O–Cd 2.4 per nm² at 2.30 Å, In–S 1.2 per nm² at 2.70 Å, Ag–Cd 2.4 per nm² at 3.05–3.06 Å", "structure": {"cell_A": [[0.0, 6.761, 0.0], [-12.448, 0.0, 0.0], [0.0, 0.0, 57.6]], "symbols": "Cd S Cd S Cd S Cd S Cd S Cd S Cd S Cd S Cd S Cd S Cd S Cd S Cd S Cd S Cd S Cd S Cd S Cd S Cd S Cd S Cd S Cd S Cd S Cd S Cd S Cd S Cd S Cd S Cd S Cd S Cd S Cd S Cd S Cd S Cd S Cd S O Ag In O O Ag In O O Ag In O O Ag In O O Ag In O O Ag In O O Ag In O O Ag In O O Ag In O O Ag In O O Ag In O O Ag In O O Ag In O O Ag In O O Ag In O O Ag In O O Ag In O O Ag In O O Ag In O O Ag In O O Ag In O O Ag In O O Ag In O O Ag In O O Ag In O O Ag In O O Ag In O O Ag In O O Ag In O O Ag In O O Ag In O O Ag In O O Ag In O O Ag In O O Ag In O O Ag In O", "substrate_atoms": 72, "positions_from_the_learned_potential_A": [[-6.22, 6.3, 7.49], [-6.22, 4.02, 6.74], [-8.3, 3.36, 7.98], [-8.3, 0.77, 8.13], [-4.15, 6.71, 10.54], [-4.15, 4.18, 10.44], [-6.22, 3.38, 11.67], [-6.22, 0.84, 11.67], [-6.22, 0.0, 14.06], [-6.22, 4.22, 14.06], [-8.3, 3.38, 15.26], [-8.3, 0.84, 15.26], [-4.15, 0.0, 17.66], [-4.15, 4.22, 17.66], [-6.22, 3.38, 18.86], [-6.22, 0.84, 18.86], [-6.22, 0.0, 21.25], [-6.22, 4.22, 21.25], [-8.3, 3.38, 22.43], [-8.3, 0.84, 22.43], [-4.15, 0.04, 24.92], [-4.14, 4.22, 24.8], [-6.24, 3.36, 25.92], [-6.3, 0.77, 26.14], [-2.07, 6.3, 7.49], [-2.07, 4.02, 6.74], [-4.15, 3.36, 7.98], [-4.15, 0.77, 8.13], [-12.45, 6.71, 10.54], [-12.45, 4.18, 10.44], [-2.07, 3.38, 11.67], [-2.07, 0.84, 11.67], [-2.07, 0.0, 14.06], [-2.07, 4.22, 14.06], [-4.15, 3.38, 15.26], [-4.15, 0.84, 15.26], [-0.0, 0.0, 17.66], [-0.0, 4.22, 17.66], [-2.07, 3.38, 18.86], [-2.07, 0.84, 18.86], [-2.07, 0.0, 21.25], [-2.07, 4.22, 21.25], [-4.15, 3.36, 22.42], [-4.15, 0.82, 22.49], [-12.39, 0.05, 24.84], [-12.41, 4.24, 24.8], [-2.04, 3.36, 25.91], [-2.0, 0.78, 26.14], [-10.37, 6.3, 7.49], [-10.37, 4.02, 6.74], [-12.45, 3.36, 7.98], [-12.45, 0.77, 8.13], [-8.3, 6.71, 10.54], [-8.3, 4.18, 10.44], [-10.37, 3.38, 11.67], [-10.37, 0.84, 11.67], [-10.37, 0.0, 14.06], [-10.37, 4.22, 14.06], [-12.45, 3.38, 15.26], [-12.45, 0.84, 15.26], [-8.3, 0.0, 17.66], [-8.3, 4.22, 17.66], [-10.37, 3.38, 18.86], [-10.37, 0.84, 18.86], [-10.37, 0.0, 21.25], [-10.37, 4.22, 21.25], [-12.44, 3.38, 22.43], [-12.44, 0.84, 22.43], [-8.35, 0.05, 24.84], [-8.32, 4.23, 24.8], [-10.36, 3.59, 26.21], [-10.37, 0.88, 26.16], [-5.69, 0.62, 50.86], [-5.68, 2.61, 50.2], [-7.24, 6.19, 50.24], [-5.69, 4.71, 49.81], [-7.24, 6.44, 48.09], [-7.24, 1.68, 47.52], [-5.68, 5.05, 47.61], [-7.24, 3.7, 47.01], [-5.69, 5.53, 45.47], [-5.69, 0.79, 44.87], [-7.24, 4.17, 44.87], [-5.69, 2.8, 44.27], [-7.24, 4.7, 42.74], [-7.24, 6.71, 42.14], [-5.69, 3.33, 42.14], [-7.24, 1.97, 41.54], [-5.69, 3.86, 40.0], [-5.69, 5.87, 39.4], [-7.24, 2.49, 39.4], [-5.69, 1.13, 38.8], [-7.24, 3.02, 37.27], [-7.24, 5.04, 36.67], [-5.69, 1.66, 36.67], [-7.24, 0.29, 36.07], [-5.69, 2.18, 34.54], [-5.69, 4.2, 33.94], [-7.24, 0.82, 33.94], [-5.69, 6.22, 33.33], [-7.22, 1.31, 31.81], [-7.26, 3.33, 31.22], [-5.7, 6.63, 31.23], [-7.28, 5.33, 30.58], [-5.59, 0.31, 29.13], [-5.67, 2.42, 28.75], [-7.24, 5.88, 28.41], [-5.76, 4.42, 27.9], [-8.8, 0.62, 50.86], [-8.8, 2.61, 50.2], [-10.35, 6.19, 50.24], [-8.8, 4.71, 49.81], [-10.35, 6.44, 48.09], [-10.35, 1.68, 47.52], [-8.8, 5.05, 47.61], [-10.35, 3.7, 47.01], [-8.8, 5.53, 45.47], [-8.8, 0.79, 44.87], [-10.35, 4.17, 44.87], [-8.8, 2.8, 44.27], [-10.35, 4.7, 42.74], [-10.35, 6.71, 42.14], [-8.8, 3.33, 42.14], [-10.35, 1.97, 41.54], [-8.8, 3.86, 40.0], [-8.8, 5.87, 39.4], [-10.35, 2.49, 39.4], [-8.8, 1.13, 38.8], [-10.35, 3.02, 37.27], [-10.35, 5.04, 36.67], [-8.8, 1.66, 36.67], [-10.35, 0.29, 36.07], [-8.8, 2.18, 34.54], [-8.8, 4.2, 33.94], [-10.35, 0.82, 33.94], [-8.8, 6.22, 33.33], [-10.35, 1.36, 31.8], [-10.35, 3.41, 31.19], [-8.8, 6.74, 31.19], [-10.35, 5.44, 30.55], [-8.7, 0.58, 29.08], [-8.75, 2.68, 28.66], [-10.35, 6.11, 28.39], [-8.88, 4.66, 27.85], [-11.91, 0.62, 50.86], [-11.91, 2.61, 50.2], [-1.02, 6.19, 50.24], [-11.91, 4.71, 49.81], [-1.02, 6.44, 48.09], [-1.02, 1.68, 47.52], [-11.91, 5.05, 47.61], [-1.02, 3.7, 47.01], [-11.91, 5.53, 45.47], [-11.91, 0.79, 44.87], [-1.02, 4.17, 44.87], [-11.91, 2.8, 44.27], [-1.02, 4.7, 42.74], [-1.02, 6.71, 42.14], [-11.91, 3.33, 42.14], [-1.02, 1.97, 41.54], [-11.91, 3.86, 40.0], [-11.91, 5.87, 39.4], [-1.02, 2.49, 39.4], [-11.91, 1.13, 38.8], [-1.02, 3.02, 37.27], [-1.02, 5.04, 36.67], [-11.91, 1.66, 36.67], [-1.02, 0.29, 36.07], [-11.91, 2.18, 34.54], [-11.91, 4.2, 33.94], [-1.02, 0.82, 33.94], [-11.91, 6.22, 33.33], [-1.04, 1.31, 31.81], [-1.0, 3.33, 31.23], [-11.91, 6.74, 31.2], [-0.98, 5.33, 30.59], [-12.01, 0.57, 29.08], [-11.95, 2.67, 28.67], [-1.02, 5.87, 28.42], [-11.82, 4.66, 27.85], [-2.57, 0.62, 50.86], [-2.57, 2.61, 50.2], [-4.13, 6.19, 50.24], [-2.57, 4.71, 49.81], [-4.13, 6.44, 48.09], [-4.13, 1.68, 47.52], [-2.57, 5.05, 47.61], [-4.13, 3.7, 47.01], [-2.57, 5.53, 45.47], [-2.57, 0.79, 44.87], [-4.13, 4.17, 44.87], [-2.57, 2.8, 44.27], [-4.13, 4.7, 42.74], [-4.13, 6.71, 42.14], [-2.57, 3.33, 42.14], [-4.13, 1.97, 41.54], [-2.57, 3.86, 40.0], [-2.57, 5.87, 39.4], [-4.13, 2.49, 39.4], [-2.57, 1.13, 38.8], [-4.13, 3.02, 37.27], [-4.13, 5.04, 36.67], [-2.57, 1.66, 36.67], [-4.13, 0.29, 36.07], [-2.57, 2.18, 34.54], [-2.57, 4.2, 33.94], [-4.13, 0.82, 33.94], [-2.57, 6.22, 33.33], [-4.13, 1.24, 31.8], [-4.13, 3.24, 31.28], [-2.56, 6.63, 31.23], [-4.13, 5.22, 30.7], [-2.66, 0.31, 29.13], [-2.59, 2.41, 28.75], [-4.13, 5.59, 28.57], [-2.5, 4.42, 27.9]], "relaxed_positions_A": [[-6.22, 6.3, 7.49], [-6.22, 4.02, 6.74], [-8.3, 3.36, 7.98], [-8.3, 0.77, 8.13], [-4.15, 6.71, 10.54], [-4.15, 4.18, 10.44], [-6.22, 3.38, 11.67], [-6.22, 0.84, 11.67], [-6.22, 0.0, 14.06], [-6.22, 4.22, 14.06], [-8.3, 3.38, 15.26], [-8.3, 0.84, 15.26], [-4.15, 0.0, 17.66], [-4.15, 4.22, 17.66], [-6.22, 3.38, 18.86], [-6.22, 0.84, 18.86], [-6.22, 0.0, 21.25], [-6.22, 4.22, 21.25], [-8.3, 3.38, 22.43], [-8.3, 0.84, 22.43], [-4.15, 0.02, 24.92], [-4.15, 4.2, 24.81], [-6.25, 3.34, 25.93], [-6.3, 0.75, 26.14], [-2.07, 6.3, 7.49], [-2.07, 4.02, 6.74], [-4.15, 3.36, 7.98], [-4.15, 0.77, 8.13], [-12.45, 6.71, 10.54], [-12.45, 4.18, 10.44], [-2.07, 3.38, 11.67], [-2.07, 0.84, 11.67], [-2.07, 0.0, 14.06], [-2.07, 4.22, 14.06], [-4.15, 3.38, 15.26], [-4.15, 0.84, 15.26], [0.0, 0.0, 17.66], [0.0, 4.22, 17.66], [-2.07, 3.38, 18.86], [-2.07, 0.84, 18.86], [-2.07, 0.0, 21.25], [-2.07, 4.22, 21.25], [-4.15, 3.36, 22.42], [-4.15, 0.82, 22.5], [-12.4, 0.03, 24.83], [-12.41, 4.22, 24.8], [-2.04, 3.34, 25.93], [-2.0, 0.75, 26.14], [-10.37, 6.3, 7.49], [-10.37, 4.02, 6.74], [-12.45, 3.36, 7.98], [-12.45, 0.77, 8.13], [-8.3, 6.71, 10.54], [-8.3, 4.18, 10.44], [-10.37, 3.38, 11.67], [-10.37, 0.84, 11.67], [-10.37, 0.0, 14.06], [-10.37, 4.22, 14.06], [-12.45, 3.38, 15.26], [-12.45, 0.84, 15.26], [-8.3, 0.0, 17.66], [-8.3, 4.22, 17.66], [-10.37, 3.38, 18.86], [-10.37, 0.84, 18.86], [-10.37, 0.0, 21.25], [-10.37, 4.22, 21.25], [-12.44, 3.38, 22.43], [-12.44, 0.84, 22.44], [-8.35, 0.03, 24.83], [-8.32, 4.22, 24.8], [-10.37, 3.55, 26.21], [-10.37, 0.86, 26.16], [-5.69, 0.65, 50.86], [-5.68, 2.64, 50.2], [-7.24, 6.21, 50.24], [-5.69, 4.74, 49.82], [-7.24, 6.47, 48.09], [-7.24, 1.71, 47.52], [-5.69, 5.08, 47.61], [-7.24, 3.73, 47.01], [-5.69, 5.56, 45.47], [-5.69, 0.82, 44.87], [-7.24, 4.2, 44.87], [-5.69, 2.83, 44.27], [-7.24, 4.72, 42.74], [-7.24, 6.74, 42.14], [-5.69, 3.36, 42.14], [-7.24, 1.99, 41.54], [-5.69, 3.89, 40.01], [-5.69, 5.9, 39.41], [-7.24, 2.52, 39.4], [-5.69, 1.16, 38.8], [-7.24, 3.05, 37.27], [-7.24, 5.06, 36.67], [-5.69, 1.68, 36.67], [-7.24, 0.32, 36.07], [-5.69, 2.21, 34.54], [-5.69, 4.23, 33.94], [-7.24, 0.85, 33.94], [-5.69, 6.24, 33.34], [-7.22, 1.33, 31.81], [-7.26, 3.35, 31.23], [-5.69, 6.65, 31.23], [-7.28, 5.35, 30.58], [-5.6, 0.32, 29.13], [-5.66, 2.43, 28.77], [-7.24, 5.89, 28.41], [-5.75, 4.42, 27.9], [-8.8, 0.65, 50.86], [-8.8, 2.64, 50.2], [-10.35, 6.21, 50.24], [-8.8, 4.74, 49.82], [-10.35, 6.47, 48.09], [-10.35, 1.71, 47.52], [-8.8, 5.08, 47.61], [-10.35, 3.73, 47.01], [-8.8, 5.56, 45.47], [-8.8, 0.82, 44.87], [-10.35, 4.2, 44.87], [-8.8, 2.83, 44.27], [-10.35, 4.72, 42.74], [-10.35, 6.74, 42.14], [-8.8, 3.36, 42.14], [-10.35, 1.99, 41.54], [-8.8, 3.89, 40.01], [-8.8, 5.9, 39.41], [-10.35, 2.52, 39.4], [-8.8, 1.16, 38.8], [-10.35, 3.05, 37.27], [-10.35, 5.06, 36.67], [-8.8, 1.68, 36.67], [-10.35, 0.32, 36.07], [-8.8, 2.21, 34.54], [-8.8, 4.23, 33.94], [-10.35, 0.85, 33.94], [-8.8, 6.24, 33.34], [-10.35, 1.39, 31.8], [-10.35, 3.42, 31.19], [-8.8, 6.76, 31.19], [-10.35, 5.45, 30.55], [-8.71, 0.58, 29.07], [-8.75, 2.68, 28.66], [-10.35, 6.1, 28.39], [-8.87, 4.66, 27.85], [-11.91, 0.65, 50.86], [-11.91, 2.64, 50.2], [-1.02, 6.21, 50.24], [-11.91, 4.74, 49.82], [-1.02, 6.47, 48.09], [-1.02, 1.71, 47.52], [-11.91, 5.08, 47.61], [-1.02, 3.73, 47.01], [-11.91, 5.56, 45.47], [-11.91, 0.82, 44.87], [-1.02, 4.2, 44.87], [-11.91, 2.83, 44.27], [-1.02, 4.72, 42.74], [-1.02, 6.74, 42.14], [-11.91, 3.36, 42.14], [-1.02, 1.99, 41.54], [-11.91, 3.89, 40.01], [-11.91, 5.9, 39.41], [-1.02, 2.52, 39.4], [-11.91, 1.16, 38.8], [-1.02, 3.05, 37.27], [-1.02, 5.06, 36.67], [-11.91, 1.68, 36.67], [-1.02, 0.32, 36.07], [-11.91, 2.21, 34.54], [-11.91, 4.23, 33.94], [-1.02, 0.85, 33.94], [-11.91, 6.24, 33.34], [-1.04, 1.33, 31.81], [-1.0, 3.35, 31.23], [-11.91, 6.76, 31.19], [-0.98, 5.34, 30.59], [-12.0, 0.58, 29.08], [-11.96, 2.67, 28.66], [-1.02, 5.88, 28.42], [-11.83, 4.66, 27.86], [-2.57, 0.65, 50.86], [-2.57, 2.64, 50.2], [-4.13, 6.21, 50.24], [-2.57, 4.74, 49.82], [-4.13, 6.47, 48.09], [-4.13, 1.71, 47.52], [-2.57, 5.08, 47.61], [-4.13, 3.73, 47.01], [-2.57, 5.56, 45.47], [-2.57, 0.82, 44.87], [-4.13, 4.2, 44.87], [-2.57, 2.83, 44.27], [-4.13, 4.72, 42.74], [-4.13, 6.74, 42.14], [-2.57, 3.36, 42.14], [-4.13, 1.99, 41.54], [-2.57, 3.89, 40.01], [-2.57, 5.9, 39.41], [-4.13, 2.52, 39.4], [-2.57, 1.16, 38.8], [-4.13, 3.05, 37.27], [-4.13, 5.06, 36.67], [-2.57, 1.68, 36.67], [-4.13, 0.32, 36.07], [-2.57, 2.21, 34.54], [-2.57, 4.23, 33.94], [-4.13, 0.85, 33.94], [-2.57, 6.24, 33.34], [-4.13, 1.25, 31.81], [-4.13, 3.25, 31.29], [-2.56, 6.64, 31.23], [-4.13, 5.23, 30.7], [-2.66, 0.32, 29.13], [-2.59, 2.42, 28.77], [-4.13, 5.6, 28.57], [-2.51, 4.42, 27.9]], "largest_force_eV_per_A": 0.02}, "run_times": ["structure search with the learned potential PET-MAD and D3 (216 atoms): 477 s on 16 vCPUs (AMD EPYC).", "r²SCAN+rVV10 potentials and edges of a bulk crystal in our DFT code, 2 runs (4 atoms): 5 to 7 s each on 16 vCPUs (Intel Xeon).", "HSE06 band edges of a bulk crystal in our DFT code, 2 runs (4 atoms): 6 to 23 s each on 16 vCPUs (AMD EPYC, Intel Xeon).", "r²SCAN+rVV10 relaxation of a slab in our DFT code, 3 runs (72 to 216 atoms): 54 to 652 s each on 16 vCPUs (AMD EPYC).", "r²SCAN+rVV10 single point of a slab in our DFT code, 3 runs (72 to 216 atoms): 42 to 1,206 s each on 16 vCPUs (AMD EPYC, Intel Xeon)."]}